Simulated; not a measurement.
{"formula": "In2Po3", "space_group": "Imm2", "property": "plasma frequency and Fermi velocity", "method": {"name": "r²SCAN+rVV10", "program": "The DFT code and BoltzTraP2 26.3.1", "known_error": "In our tests on 28 metals, its plasma frequencies missed the measured ones by 13% in the median and were mostly too high, most of all in the magnets Fe and FeSn, at 1.7 and 2.6 times the measured."}, "notes": ["The remaining notes are on the crystal's structure and ground state.", "Nearly all the compounds of Po from which the hull is built are copies of like elements' compounds, so a missing competing phase is likelier than usual."], "caution": "Some of these results are doubtful; see the notes after them.", "structure": {"cell": {"a": 4.491, "b": 13.484, "c": 6.347}, "sites": [["In", "4d", 0, 0.161, 0], ["Po", "2a", 0, 0, 0.288], ["Po", "4d", 0, 0.3554, 0.201]], "relaxed_in": "r²SCAN+rVV10", "starting_structure": "a guess, made by putting other elements into another crystal's structure, with its cell estimated from like compounds, by learned potentials and a fit to DFT's volumes"}, "values": {"plasma_frequency_eV": null, "rms_fermi_velocity_1e5_m_per_s": null, "resistivity_times_mean_free_path_1e-16_ohm_m2": null}, "ground_state": {"method": "r²SCAN+rVV10", "program": "dft", "energy_above_hull_meV_per_atom": 8, "magnetic_order": "none"}, "notes_on_the_results": {"notes": ["BoltzTraP2 interpolated the bands from 3306 irreducible k-points. The sums over the Fermi surface are at 300 K, without spin–orbit coupling. The plasma frequency is Drude's, unscreened. All electrons are taken to have one mean free path λ, which isn't calculated. Correlations that make electrons heavier are left out. The figures below failed a check, so they are only a guide, and aren't given as values.", "The plasma frequency is 0.50 eV along a, 0.29 along c and 0.26 along b, with a root mean square of 0.37. The root-mean-square velocity is 3.87 × 10⁵ m/s. On their own k-mesh, these sums have 0.013 states per eV and atom at the Fermi level.", "The resistivity times λ is 897 × 10⁻¹⁶ Ω m² along a, 2900 along c and 5000 along b, with a harmonic mean of 1800. A product of over 999 isn't given as a value, since it is only rough, and the k-mesh's noise can make it far too low.", "With under 0.02 states per eV and atom at the Fermi level the sums are unsure, since the k-meshes may miss or misjudge such small pockets of carriers.", "The remaining notes are on the crystal's structure and ground state.", "The ground state's bands, in r²SCAN+rVV10, touch or overlap only slightly, and that functional can close a real gap."]}, "run_times": {"this_property": ["r²SCAN+rVV10 single point with band energies (5 atoms, 240 k-points, bands at 77 k-points): 52 s on 4 vCPUs (Intel Xeon).", "r²SCAN+rVV10 single point with band energies, 8 runs (5 atoms, 240 k-points): from 28 s (bands at 320 k-points) to 2.8 min (bands at 3,306 k-points) on 16 vCPUs (Intel Xeon), summing to 7.8 min.", "BoltzTraP2, band interpolation and Boltzmann transport, 4 runs (5 atoms, 2 bands): from 2 s (77 irreducible k-points) to 6 s (1,178 irreducible k-points) on 4 vCPUs (AMD EPYC), summing to 12 s.", "BoltzTraP2, band interpolation and Boltzmann transport (5 atoms, 2 bands, 3,306 irreducible k-points): 25 s on 32 vCPUs (AMD EPYC).", "Together these used 2.4 vCPU-hours."]}}